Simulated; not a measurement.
{"title": "Ordered monolayers of R–SH (R = octadecyl) on bare Ti(0001)", "method": "Plane-wave PAW DFT in VASP 6.6.1, at 0 K with no vibrations. rev-vdW-DF2 relaxed the structures, and r²SCAN+rVV10, optB88-vdW and BEEF-vdW are single points on those. The three vdW-DFs use VASP's recommended PAW datasets at 500 eV, and r²SCAN+rVV10 harder ones at 600 eV. The single points have real-space projectors, a dipole correction and on a metal a finer mesh of k-points than the relaxations. Smearing is Gaussian, of 0.15 eV on a metal and otherwise 0.03, and energies are extrapolated to none. At each density, rigid molecules with extended chains were packed from random starts, the learned potential PET-MAD-S with D3 relaxed and varied the best of those, and DFT relaxed the lowest few. The free molecule is the lowest of up to four conformers, with its chain extended.", "known_errors": "This kind of calculation missed our marks against measured monolayers, each of which was compared at its measured density, or else at the one with the lowest energy per molecule. For 33 layers the change of work function was off by 0.5 to 0.6 eV (69 to 87%, by the functional), mostly too negative, which is about as poor as guessing one value. Only 8 of those were measured from a clean face, and there rev-vdW-DF2 was off by 0.4 eV (56%). The tilts of 22 were off by 23° (109%), mostly too large. The thicknesses of 13 were off by 18%, and the densities of 18 by 19%, both mostly too small. The energies are unchecked. A second, harder search of 55 random layers found a packing over 0.1 eV lower for 3 of them, by up to 0.3 eV (16%). It moved their changes of work function, which depend strongly on the packing, by about 0.14 eV (12%) on average, and by up to 1.6 eV. Finer k-points moved 16 layers' energies by at most 0.02 eV (0.3% on average). The layer is a perfect crystal with at most three molecules in its cell, on a flat face. So small a cell can space the heads unevenly, which overstates a layer's crowding. A real layer has disordered chains, domains and pinholes, and may rebuild the face, as thiolates do on Cu, Ag and Au by binding adatoms. The search started from the stated form of the head, with acidic protons free to move, so another form may be lower. No barrier to forming the layer, or to its falling apart, was calculated. The energies leave out the entropy that a gas loses on binding, and any solvent, so they don't by themselves say which density forms. ", "face": {"name": "bare Ti(0001)", "made": "The slab was cut from the bulk crystal, with 4 atomic layers. The lowest 2 are held at the bulk's places. It keeps the lattice constants of r²SCAN+rVV10, and was relaxed again in each layer's own cell.", "caveat": "This slab's lowest state is magnetic in r²SCAN+rVV10, and more weakly so in RPBE, which wasn't checked against a measurement. The values here are with no spin."}, "molecule": {"formula": "C₁₈H₃₈S", "smiles": "SCCCCCCCCCCCCCCCCCC", "R": "octadecyl"}, "equation": "R–SH → RS* + ½ H₂", "notation": "* marks what is on the face, and a negative energy is downhill from the clean face and the gas. A tilt is from the face's normal, and the thickness runs from the clean face's highest atom to each molecule's highest, both other than H, and is averaged over the cell's molecules. The change of work function is that of the vacuum level over the face, against that under the slab.", "layers": [{"molecules_per_nm²": 5.39, "area_per_molecule_Å²": 18.6, "molecules_in_the_cell": 2, "k_points": "6×9", "energy_of_the_equation_per_molecule_eV": {"rev-vdW-DF2": -4.25, "r²SCAN+rVV10": -4.53, "optB88-vdW": -4.89, "BEEF-vdW": -3.32}, "energy_per_area_in_rev-vdW-DF2_eV_per_nm²": -22.9, "change_of_work_function_eV": {"rev-vdW-DF2": -2.14, "r²SCAN+rVV10": -2.38, "optB88-vdW": -2.09, "BEEF-vdW": -2.02}, "work_function_of_the_clean_slab_eV": {"rev-vdW-DF2": 4.56, "r²SCAN+rVV10": 4.62, "optB88-vdW": 4.58, "BEEF-vdW": 4.53}, "tilt_of_each_tail_degrees": [28, 27], "thickness_Å": 22.2, "gauche_bonds_within_the_cell's_tails": 0, "each_molecule's_bonds_to_the_face_Å": ["S–Ti 2.38, S–Ti 2.38, S–Ti 2.59, S–Ti 2.73", "S–Ti 2.39, S–Ti 2.43, S–Ti 2.58, S–Ti 2.87"], "packings_relaxed_with_the_potential": 80, "DFT's_other_packings_above_it_eV_per_molecule": [0.06, 0.11], "doubts": ["Some of these results are doubtful; see the notes after them."], "notes_on_the_results": {"doubts": ["A run with spin in rev-vdW-DF2, on the relaxations' k-points, kept 3.1 μB a cell, which the values leave out."]}}, {"molecules_per_nm²": 4.49, "area_per_molecule_Å²": 22.3, "molecules_in_the_cell": 1, "k_points": "9×9", "energy_of_the_equation_per_molecule_eV": {"rev-vdW-DF2": -4.19, "r²SCAN+rVV10": -4.47, "optB88-vdW": -4.82, "BEEF-vdW": -3.55}, "energy_per_area_in_rev-vdW-DF2_eV_per_nm²": -18.8, "change_of_work_function_eV": {"rev-vdW-DF2": -1.93, "r²SCAN+rVV10": -2.18, "optB88-vdW": -1.91, "BEEF-vdW": -1.81}, "work_function_of_the_clean_slab_eV": {"rev-vdW-DF2": 4.6, "r²SCAN+rVV10": 4.62, "optB88-vdW": 4.58, "BEEF-vdW": 4.53}, "tilt_of_each_tail_degrees": [40], "thickness_Å": 19.8, "gauche_bonds_within_the_cell's_tails": 0, "each_molecule's_bonds_to_the_face_Å": ["S–Ti 2.41, S–Ti 2.42, S–Ti 2.43"], "packings_relaxed_with_the_potential": 55, "DFT's_other_packings_above_it_eV_per_molecule": [0.01, 0.04], "doubts": ["Some of these results are doubtful; see the notes after them."], "notes_on_the_results": {"doubts": ["A run with spin in rev-vdW-DF2, on the relaxations' k-points, kept 1.8 μB a cell, which the values leave out."]}}, {"molecules_per_nm²": 3.85, "area_per_molecule_Å²": 26.0, "molecules_in_the_cell": 2, "k_points": "6×6", "energy_of_the_equation_per_molecule_eV": {"rev-vdW-DF2": -4.33, "r²SCAN+rVV10": -4.61, "optB88-vdW": -4.93, "BEEF-vdW": -3.51}, "energy_per_area_in_rev-vdW-DF2_eV_per_nm²": -16.7, "change_of_work_function_eV": {"rev-vdW-DF2": -1.73, "r²SCAN+rVV10": -1.95, "optB88-vdW": -1.71, "BEEF-vdW": -1.64}, "work_function_of_the_clean_slab_eV": {"rev-vdW-DF2": 4.59, "r²SCAN+rVV10": 4.63, "optB88-vdW": 4.58, "BEEF-vdW": 4.53}, "tilt_of_each_tail_degrees": [50, 50], "thickness_Å": 16.9, "gauche_bonds_within_the_cell's_tails": 0, "each_molecule's_bonds_to_the_face_Å": ["S–Ti 2.38, S–Ti 2.38, S–Ti 2.55, S–Ti 2.69", "S–Ti 2.37, S–Ti 2.39, S–Ti 2.66, S–Ti 2.81"], "packings_relaxed_with_the_potential": 80, "DFT's_other_packings_above_it_eV_per_molecule": [0.07, 0.18], "doubts": ["Some of these results are doubtful; see the notes after them."], "notes_on_the_results": {"doubts": ["A run with spin in rev-vdW-DF2, on the relaxations' k-points, kept 3.5 μB a cell, which the values leave out."]}}], "between_the_densities": {"molecules_per_nm²_with_the_lowest_energy_per_molecule": {"rev-vdW-DF2": 3.85, "r²SCAN+rVV10": 3.85, "optB88-vdW": 3.85, "BEEF-vdW": 4.49}, "one_density_is_within_0.05_eV_of_the_lowest_in_every_method": true, "energy_of_each_added_molecule_eV": {"from 3.85 to 4.49 per nm²": {"rev-vdW-DF2": -3.4, "r²SCAN+rVV10": -3.7, "optB88-vdW": -4.1, "BEEF-vdW": -3.7}, "from 4.49 to 5.39 per nm²": {"rev-vdW-DF2": -4.5, "r²SCAN+rVV10": -4.8, "optB88-vdW": -5.2, "BEEF-vdW": -2.2}}, "note": "An added molecule's energy is a small difference between two layers, which magnifies their errors several times."}, "structure_of_one_layer": {"molecules_per_nm²": 4.49, "cell_Å": [[4.391, 2.535, 0.0], [-4.391, 2.535, 0.0], [0.0, 0.0, 48.0]], "atoms_Å": ["Ti 0.00 1.69 1.00 held", "Ti 1.46 0.85 3.31 held", "Ti -0.02 1.53 5.67", "Ti -3.05 3.37 7.99", "Ti 2.93 1.69 1.00 held", "Ti 0.00 3.38 3.31 held", "Ti -1.61 4.28 5.67", "Ti -0.03 3.36 7.66", "Ti -2.93 1.69 1.00 held", "Ti -1.46 0.85 3.31 held", "Ti 1.58 4.30 5.67", "Ti 2.85 3.28 7.96", "S -1.37 2.57 9.52", "C -0.70 2.76 11.25", "C -0.34 1.41 11.85", "C 0.36 1.53 13.20", "C 0.70 0.18 13.83", "C 1.44 0.30 15.16", "C 1.79 -1.04 15.79", "C 2.54 -0.91 17.11", "C 2.89 -2.26 17.75", "C 3.65 -2.13 19.07", "C 3.99 -3.47 19.71", "C 4.75 -3.33 21.03", "C 5.10 -4.67 21.67", "C 5.86 -4.53 22.99", "C 6.21 -5.86 23.65", "C 6.95 -5.71 24.97", "C 7.29 -7.04 25.65", "C 8.02 -6.87 26.98", "C 8.34 -8.20 27.66", "H 0.19 3.41 11.14", "H -1.47 3.29 11.83", "H 0.31 0.87 11.13", "H -1.26 0.79 11.95", "H -0.28 2.11 13.90", "H 1.29 2.13 13.08", "H 1.31 -0.41 13.12", "H -0.23 -0.40 13.97", "H 2.37 0.89 15.01", "H 0.83 0.90 15.87", "H 0.86 -1.62 15.95", "H 2.39 -1.64 15.08", "H 1.94 -0.32 17.83", "H 3.47 -0.33 16.95", "H 1.96 -2.84 17.92", "H 3.49 -2.86 17.04", "H 3.05 -1.53 19.78", "H 4.58 -1.55 18.90", "H 3.06 -4.05 19.88", "H 4.59 -4.07 19.00", "H 5.69 -2.76 20.86", "H 4.16 -2.73 21.74", "H 4.17 -5.25 21.85", "H 5.70 -5.28 20.97", "H 5.26 -3.92 23.70", "H 6.79 -3.95 22.82", "H 6.81 -6.47 22.95", "H 5.28 -6.44 23.82", "H 7.88 -5.13 24.80", "H 6.34 -5.09 25.66", "H 6.36 -7.62 25.80", "H 7.92 -7.65 24.96", "H 7.39 -6.26 27.66", "H 8.95 -6.29 26.83", "H 8.88 -8.06 28.61", "H 8.98 -8.83 27.01", "H 7.43 -8.78 27.87"]}, "run_times": ["rev-vdW-DF2 relaxation of a molecule in VASP, with the learned potential PET-MAD-S choosing the steps, 2 runs (57 atoms): 484 to 577 s each on 32 vCPUs (AMD EPYC).", "single points of a molecule in VASP, in rev-vdW-DF2, optB88-vdW, BEEF-vdW (57 atoms): 556 s on 32 vCPUs (AMD EPYC).", "single points of a molecule in VASP, in r²SCAN+rVV10 (57 atoms): 564 s on 32 vCPUs (AMD EPYC).", "rev-vdW-DF2 relaxation of a molecule in VASP, with the learned potential PET-MAD-S choosing the steps (2 atoms): 160 s on 8 vCPUs (AMD EPYC).", "single points of a molecule in VASP, in rev-vdW-DF2, optB88-vdW, BEEF-vdW (2 atoms): 206 s on 8 vCPUs (AMD EPYC).", "single points of a molecule in VASP, in r²SCAN+rVV10 (2 atoms): 183 s on 8 vCPUs (AMD EPYC).", "search over packings with the learned potential PET-MAD-S and D3, 2 runs (132 to 140 atoms): 796 to 1,200 s each on 32 vCPUs (AMD EPYC, Intel Xeon).", "rev-vdW-DF2 relaxation in VASP, with the learned potential PET-MAD-S choosing the steps, 10 runs (68 to 140 atoms): 1,867 to 24,394 s each on 32 vCPUs (AMD EPYC, Intel Xeon).", "rev-vdW-DF2 relaxation in VASP, with the learned potential PET-MAD-S choosing the steps, 7 runs (12 to 28 atoms): 1,296 to 6,644 s each on 16 vCPUs (AMD EPYC, Intel Xeon).", "single points in VASP, in rev-vdW-DF2, optB88-vdW, BEEF-vdW, 4 runs (68 to 140 atoms): 4,171 to 7,221 s each on 32 vCPUs (AMD EPYC).", "single points in VASP, in r²SCAN+rVV10, 6 runs (12 to 140 atoms): 5,568 to 25,910 s each on 32 vCPUs (AMD EPYC, Intel Xeon).", "single points in VASP, in rev-vdW-DF2, with spin, 3 runs (68 to 140 atoms): 1,127 to 4,638 s each on 32 vCPUs (AMD EPYC, Intel Xeon).", "single points in VASP, in rev-vdW-DF2, optB88-vdW, BEEF-vdW, 4 runs (12 to 28 atoms): 2,264 to 5,267 s each on 16 vCPUs (AMD EPYC, Intel Xeon).", "search over packings with the learned potential PET-MAD-S and D3 (68 atoms): 399 s on 16 vCPUs (AMD EPYC)."]}